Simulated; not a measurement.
{"formula": "Fr3BrF2", "space_group": "Immm", "property": "effective masses", "method": {"name": "r²SCAN+rVV10 without spin–orbit coupling or phonons, as the bare bands' conductivity masses, averaged over each edge's carriers at 300 K", "program": "The DFT code and BoltzTraP2 26.3.1"}, "notes": ["A carrier's mass is the harmonic mean over directions.", "The distance to the next band is the least at one k-point, among the states within 0.1 eV of the edge.", "Spin–orbit coupling on its heavy atoms can change the masses markedly.", "Values are capped at 50 mₑ. A heavier mass is only rough, and the interpolation's noise can make it far too light.", "Coordinates of k are in the reciprocal axes of the conventional cell.", "The remaining notes are on the crystal's structure and ground state.", "Nearly all the compounds of Fr from which the hull is built are copies of like elements' compounds, so a missing competing phase is likelier than usual.", "The gap of a halide in r²SCAN+rVV10 is typically 25 to 35% too narrow, by our tests.", "With spin–orbit coupling a gap in r²SCAN+rVV10 is usually too narrow, so it needn't be nearer the real one than the gap without."], "caution": "Some of these results are doubtful; see the notes after them.", "values": {"electron_mass_mₑ": 0.36, "electron_masses_by_direction_mₑ": {"along a": 0.33, "along b": 0.36, "along c": 0.41}, "electron_density_of_states_mass_mₑ": 0.36, "effective_density_of_conduction_states_at_300_K_per_cm3": 5.4e+18, "conduction_bottom_at": "Γ", "distance_to_the_next_conduction_band_eV": 1.51, "hole_mass_mₑ": 3.7, "hole_masses_by_direction_mₑ": {"along a": 1.9, "along b": 3.7, "along c": "over 50"}, "hole_density_of_states_mass_mₑ": 5.2, "effective_density_of_valence_states_at_300_K_per_cm3": 2.9e+20, "valence_top_at": "zone-boundary point k = (0, 0, 1)", "distance_to_the_next_valence_band_eV": 0.03}, "structure": {"cell": {"a": 4.673, "b": 6.02, "c": 15.469}, "sites": [["Fr", "2a", 0, 0, 0], ["Fr", "4j", 0.5, 0, 0.3045], ["Br", "2c", 0.5, 0.5, 0], ["F", "4i", 0, 0, 0.1889]], "relaxed_in": "r²SCAN+rVV10", "starting_structure": "a guess, made by putting other elements into another crystal's structure, with its cell estimated from like compounds, by learned potentials and a fit to DFT's volumes"}, "ground_state": {"method": "r²SCAN+rVV10", "program": "dft", "energy_above_hull_meV_per_atom": 39, "magnetic_order": "none"}, "notes_on_the_results": {"notes": ["Holes, whose edge lies at the zone-boundary point k = (0, 0, 1): 1.93 mₑ along a, 3.71 along b and 58 along c, with a harmonic mean of 3.72. Their density-of-states mass, with all bands and valleys, is 5.15 mₑ. At the edge's own wavevector, the next band lies 0.07 eV lower. Among the states within 0.1 eV of the edge, that vertical distance falls to about 0.03 eV."], "on_the_method": {"known_error": "We have no test on bands as narrow as its holes', whose masses depend strongly on the functional, and whose real carriers often hop as small polarons, while in our tests the electrons' masses of 12 semiconductors were 8% off HSE06's."}}, "run_times": {"this_property": ["r²SCAN+rVV10 single point with band energies, 2 runs (6 atoms, 48 k-points): 37 s (bands at 48 k-points) and 38 s (bands at 67 k-points) on 4 vCPUs (Intel Xeon).", "r²SCAN+rVV10 single point with band energies, 4 runs (6 atoms, 48 k-points): from 19 s to 28 s (both of those: bands at 320 k-points) on 16 vCPUs (Intel Xeon), summing to 95 s.", "BoltzTraP2, band interpolation and Boltzmann transport (6 atoms, 6 bands, 588 irreducible k-points): 19 s on 4 vCPUs (AMD EPYC).", "Together these used 32 vCPU-minutes."]}}